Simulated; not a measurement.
{"series": "Adsorption of NHx on Si(100)-(2×1), with one Br on each dimer atom", "what_changes": "the number of H", "about": "These values are gathered from the members' own records, and the series may have further members that aren't given here. A pair of members is compared in the methods that have both. The methods disagree on it if two put it in opposite orders, each by more than any stated margin, and it's otherwise too close to tell if one is within that margin. Signs are counted likewise. A percentage is null where the mean size is within the margin. Agreement between methods doesn't show that they're right.", "quantities": [{"quantity": "adsorption energy, in eV", "methods_and_checks": ["Plane-wave PAW DFT, with one adsorbate in a periodic slab's cell. A learned potential proposed the poses, r²SCAN+rVV10 relaxed the best, and the other functionals took its lowest structure, which they relaxed again on metals and left as it was elsewhere, so another form may be lower in them. Each value is for the lowest structure found in which the adsorbate stays whole, counted from the clean slab and the free adsorbate, and is negative for binding. A member that reacted in every start, or in effect in its lowest structure, is missing. Reactions weren't searched for and no barrier was calculated, so a member with no remark on a lower product may be only metastable too. Members can also differ in their cell, as each one's coverage shows, and unlike surfaces in their slab's thickness and in how fully they're ended."], "members": [{"member": "N", "note": "0.8 per nm²; N bonded to the surface's Si at 1.74 Å, with 1 Si–Si bond of the slab opened, reaching below the outermost atoms; its class is unchecked against measurements; its own record has a doubt", "r²SCAN+rVV10": -4.6, "rev-vdW-DF2": -4.93, "RPBE-D3": -4.51, "HSE06-D3": -4.45, "ωB97M-V": -4.54}, {"member": "NH2", "note": "0.8 per nm²; N bonded to the surface's Si at 1.72 Å, with 1 Si–Si bond of the slab opened, reaching below the outermost atoms; the search also met a lower product of a reaction, at -2.13 eV in r²SCAN+rVV10; that product may have a partly filled band, so its energy may depend more than usual on the coverage; its class is unchecked against measurements; its own record has a doubt", "r²SCAN+rVV10": -1.49, "rev-vdW-DF2": -1.56, "RPBE-D3": -1.26, "HSE06-D3": -1.54, "ωB97M-V": -1.61}, {"member": "NH3", "note": "0.8 per nm²; no bond to the surface; its class is unchecked against measurements", "r²SCAN+rVV10": -0.2, "rev-vdW-DF2": -0.16, "RPBE-D3": -0.18, "HSE06-D3": -0.18, "ωB97M-V": -0.19}], "agreement": {"margin": 0.05, "all methods": {"on_each_member's_sign": {"agree": 3, "disagree": 0}, "on_each_pair's_order": {"agree": 3, "disagree": 0}}, "rev-vdW-DF2 against r²SCAN+rVV10": {"on_each_member's_sign": {"agree": 3, "disagree": 0}, "on_each_pair's_order": {"agree": 3, "disagree": 0}, "mean_difference": -0.12, "mean_absolute_difference_as_percent_of_the_mean_size": 7.0, "mean_absolute_difference_in_changes_between_members_as_percent_of_their_mean_size": 8.4}, "RPBE-D3 against r²SCAN+rVV10": {"on_each_member's_sign": {"agree": 3, "disagree": 0}, "on_each_pair's_order": {"agree": 3, "disagree": 0}, "mean_difference": 0.113, "mean_absolute_difference_as_percent_of_the_mean_size": 5.4, "mean_absolute_difference_in_changes_between_members_as_percent_of_their_mean_size": 4.8}, "HSE06-D3 against r²SCAN+rVV10": {"on_each_member's_sign": {"agree": 3, "disagree": 0}, "on_each_pair's_order": {"agree": 3, "disagree": 0}, "mean_difference": 0.04, "mean_absolute_difference_as_percent_of_the_mean_size": 3.5, "mean_absolute_difference_in_changes_between_members_as_percent_of_their_mean_size": 4.5}, "ωB97M-V against r²SCAN+rVV10": {"on_each_member's_sign": {"agree": 3, "disagree": 0}, "on_each_pair's_order": {"agree": 3, "disagree": 0}, "mean_difference": -0.0167, "mean_absolute_difference_as_percent_of_the_mean_size": 3.0, "mean_absolute_difference_in_changes_between_members_as_percent_of_their_mean_size": 4.1}}}]}